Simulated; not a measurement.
{"formula": "La3RuAl3Sn2", "space_group": "P-62m", "property": "orbital make-up of the electronic states", "method": {"name": "r²SCAN, with Löwdin's projections of the states", "program": "our DFT code", "known_error": "In our tests on 61 crystals, our DFT code and VASP agreed within 0.05 eV on a centre and 1 point on a share nine times in ten, but another choice of orbitals often changes a share by 10 to 60% of itself, and typically moves a centre by 0.1 eV, or by 0.3 for an early metal's d and 0.7 for a metal's p."}, "notes": ["Our DFT code projects the states on free atoms' orbitals, made orthogonal by Löwdin's method, and our own script averages over energy, so counts and shares are approximate.", "A shell's centre is the mean energy of the middle 80% of its filled states, over all its element's atoms, and its marks are the means around their 10% and 90% points. Its count includes its share of the bonds, so a formally empty shell has one too.", "Energies are from the Fermi level, and states are counted down to −12 eV, or −17 for La 5d, Al 3p, Sn 5s and Sn 5p. A shell may have gaps between its marks, so its centre is a mean and needn't be a level. Weight in a distant band can pull a mark far out, and the centre too.", "Densities of states are of both spins, and are converged to about 5%, except beside narrow peaks and in dips. Those at the Fermi level are averaged over about 0.1 eV, so beside a steep edge they take in its tail.", "The rest of the states lies in shells that aren't named, such as most elements' outer s, or in no orbital, as between the atoms. Most metals' empty p shells aren't projected on, so their neighbours' counts and shares take in part of that weight.", "The d shell of La is wide enough to take in part of the neighbours' states, so its weight in the filled states and at the Fermi level can be too high.", "The f shell of La is empty in the free atom, so its count is mixed in from other states, and its weight in the filled states and at the Fermi level depends much on the projection.", "These states are calculated without spin–orbit coupling, which would split Sn 5p."], "structure": {"cell": {"a": 7.513, "c": 4.572}, "sites": [["La", "3f", 0.3889, 0, 0], ["Ru", "1a", 0, 0, 0], ["Al", "3g", 0.7902, 0, 0.5], ["Sn", "2d", "1/3", "2/3", 0.5]], "relaxed_in": "r²SCAN", "starting_structure": "a guess, made by putting other elements into a known structure and scaling its cell"}, "values": {"filled_shells": {"La 5d": {"electrons_per_atom": 2.2, "centre_eV": -2.16, "lower_mark_eV": -6.2, "upper_mark_eV": -0.4}, "La 4f": {"electrons_per_atom": 0.2, "centre_eV": -1.57, "lower_mark_eV": -3.9, "upper_mark_eV": -0.4}, "Ru 4d": {"electrons_per_atom": 7.4, "centre_eV": -1.95, "lower_mark_eV": -3.4, "upper_mark_eV": -1.0}, "Al 3p": {"electrons_per_atom": 2.0, "centre_eV": -2.81, "lower_mark_eV": -6.9, "upper_mark_eV": -0.6}, "Sn 5s": {"electrons_per_atom": 1.3, "centre_eV": -7.35, "lower_mark_eV": -8.2, "upper_mark_eV": -4.4}, "Sn 5p": {"electrons_per_atom": 2.8, "centre_eV": -2.04, "lower_mark_eV": -4.6, "upper_mark_eV": -0.8}}, "states_at_the_fermi_level_per_eV_per_atom": 0.44, "mean_states_per_eV_per_atom_in_ranges_from_the_fermi_level": {"−1.5 to 0 eV": 0.72, "−0.3 to 0 eV": 0.52, "0 to 0.3 eV": 0.38, "0 to 1.5 eV": 0.5}, "shares_at_the_fermi_level_percent": {"La 5d": 47, "Al 3p": 20, "Ru 4d": 14, "Sn 5p": 7, "La 4f": 3, "the rest": 9}, "states_at_the_fermi_level_per_eV_per_atom_of_its_element": {"La 5d": 0.61, "La 4f": 0.04, "Ru 4d": 0.53, "Al 3p": 0.26, "Sn 5s": 0.007, "Sn 5p": 0.13}}, "ground_state": {"method": "r²SCAN", "program": "our DFT code", "energy_above_hull_meV_per_atom": 113, "magnetic_order": "none"}, "notes_on_the_results": {"notes": ["Within 1.5 eV of the Fermi level the density of states, per eV and atom and averaged over about 0.1 eV, is highest (1.70) at −1.40 eV. It stays above half of that from −1.73 to −1.12 eV, which reaches beyond those 1.5 eV. Within 1.5 eV of the Fermi level it is lowest (0.32) at +0.40 eV."]}, "run_times": {"this_property": ["Our DFT code, r²SCAN single point with density of states (9 atoms, 288 k-points, 1,400-point k-mesh for the density of states): 22 s on 16 vCPUs (AMD EPYC)."]}}